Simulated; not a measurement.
{"reaction": "Rh(C2H4)2(acac) + CH3OH → RhH(C2H4)2(CH3O)(acac)", "what": "Oxidative addition in the gas: the metal inserts into the O–H bond of CH3OH.", "abbreviations": {"acac": "acetylacetonate, C5H7O2"}, "about": "One reaction of two uncharged molecules in the gas. The first is a precursor for atomic layer or chemical vapour deposition, a fragment of one or the product of its earlier exchanges, and the other a co-reactant, etchant, by-product or radical that it may meet. Such reactions run where doses overlap, and are only analogues of those on a surface. The reaction was listed by rule, so the same pair may react faster in another way, and its molecules may never have been made. Each is taken as a monomer, though some, such as BH3 and many of Al's, dimerise. Formulas show which atoms are joined, and no multiple bonds.", "method": {"program": "PySCF 2.15.1, in Gaussian basis sets with density fitting. Elements beyond Kr have scalar-relativistic core potentials, and lighter ones no relativity.", "search": "The learned potential OrbMol-v2 searched each molecule's shapes, conformers and spins. It sought the path from random guesses with the bonds half made, and by drawing the free molecules together, and followed each saddle down on both sides. Isomers of one complex are taken to interconvert freely.", "structures": "The lowest few forms of each molecule and the lowest path's saddles were relaxed in ωB97X-D3(BJ), in def2-TZVP with def2-SVP on C and H. So were that path's intermediates, and the reactants' complex and the deepest one where the potential binds them by over 34 kJ/mol, in one whole spin. That functional also gave the harmonic vibrations (by finite differences), the dipoles, the Mayer bond orders and the Hirshfeld charges, whose free atoms are spherical, spin-restricted Hartree–Fock ones.", "energies": "Single points on those structures in def2-TZVPD, with no counterpoise correction. ωB97M-V is the main method, and each molecule has the spin that is lowest in it. Open shells are unrestricted, and so is a singlet saddle, pair's complex or molecule with a partly filled d shell, where ωB97X-D3(BJ) finds that lower. Those states were tested for stability only in that functional, from which the others start. The d⁰ molecules of Cr, Ru and Os were tested too, unless a doubt says otherwise, but are taken as open shells only where all four functionals prefer that by 8 kJ/mol or more, since exact exchange favours it. Other singlet molecules are restricted and untested. r²SCAN has no exact exchange, and usually puts barriers too low. Spin–orbit coupling is left out, but for the levels of free O, OH and halogen atoms, which are from separate first-order PBE0 runs in our DFT code.", "thermal_terms": "Ideal gases at 1 bar, of rigid rotors with unscaled harmonic vibrations, each in one conformer. The entropy of modes under about 100 cm⁻¹ is damped by Grimme's formula. All the methods share these terms.", "rates": "Transition-state theory from the free reactants over each saddle, with Eckart's tunnelling. That is in series with their meeting, as hard spheres 5 Å across, and with the products' parting, by detailed balance with such a meeting (or for a single product, with its falling apart at kT/h). They're forward rates, in the limit of high pressure, with any complex in a steady state. An error of 10 kJ/mol changes one eightfold at 300 °C. The shared entropies' error can be tenfold too, and isn't in the spread."}, "known_errors": ["Against measurements on small molecules, ωB97M-V missed three of our five marks. Its reaction enthalpies are off by 7 kJ/mol on average (8%) in 27 cases with no transition metal, which passed, and by 20 (24%) in 14 with one, which missed. Its 16 rates of abstraction are off threefold on average, which passed. Its 12 other rates are off twentyfold, and their changes between like cases by 106%, which missed. The worst are its only two of transition metals: Ti(NMe2)4 with NH3 is ten million times too slow, for no known reason, and Fe(CO)4 with H2, which changes spin, 20,000 times too fast. Its 20 activation energies are off by 7 kJ/mol (42%), which missed. In that order CCSD(T), which lacks that Ti case, is off by 6%, 16%, elevenfold, eightfold and 21%. Four more cases have no calculated rate. Nearly all the rates are of silanes and germanes, and none is of Mo, W, Ru, Rh or Ir, nor of an exchange between centres, a silylation, an addition to an oxo or a transfer of O.", "In 47 random cases with a rate, most of them small, a separate search from other random starts gave one over ten times higher in 1 (2%), by 300,000 times, and over ten times lower in 2.", "DFT refines only the potential's lowest saddle for a stage, unless that fails. "], "molecules": {"Rh(C2H4)2(acac)": {"spin": "singlet", "charges_e": ["Rh +0.36"], "dipole_D": 1.29, "symmetry_number": 2}, "CH3OH": {"spin": "singlet", "reacting_bonds": ["O–H 0.96 Å, order 0.98"], "charges_e": ["O -0.26"], "dipole_D": 1.78, "symmetry_number": 1}, "RhH(C2H4)2(CH3O)(acac)": {"spin": "singlet", "reacting_bonds": ["Rh–O 1.97 Å, order 0.72", "Rh–H 1.52 Å, order 0.85"], "charges_e": ["Rh +0.49"], "dipole_D": 3.13, "symmetry_number": 1}}, "the_parted_bond_in_the_product": "O–H 2.43 Å, order 0.02", "reaction_enthalpy_at_298_K_kJ_mol": {"ωB97M-V": 92.3, "PW6B95-D3(BJ)": 101.0, "PBE0-D3(BJ)": 100.0, "r²SCAN-D4": 64.8, "range": "36.2 kJ/mol, 40% of their mean size", "signs": "agree"}, "of_which_zero_point_kJ_mol": 1.0, "reaction_entropy_at_298_K_J_mol_K": -161.6, "ωB97M-V_reaction_free_energy_at_1_bar_kJ_mol": {"100 °C": 153.0, "200 °C": 169.4, "300 °C": 185.7, "400 °C": 201.9}, "paths": [{"whole_spin": "singlet", "tries": 200, "path": "The lowest found. A lower one may exist.", "stages": [{"saddle_between": "the reactants' complex and the product, by descents on the potential, whose saddle is like this one", "imaginary_mode_cm-1": "1161i", "enthalpy_over_the_free_reactants_at_298_K_kJ_mol": {"ωB97M-V": 160.1, "PW6B95-D3(BJ)": 165.2, "PBE0-D3(BJ)": 158.4, "r²SCAN-D4": 122.9, "range": "42.3 kJ/mol, 28% of their mean size", "signs": "agree"}, "of_which_zero_point_kJ_mol": -5.1, "entropy_at_298_K_J_mol_K": -164.5, "parting": ["O–H 1.50 Å, order 0.28"], "forming": ["Rh–O 2.07 Å, order 0.51", "Rh–H 1.55 Å, order 0.64"], "charge_on_the_first_reactants_atoms_e": 0.2, "structure_Å": "Rh 0.00 0.00 0.00; C 0.09 -2.12 0.18; H 1.15 -2.35 0.34; H -0.38 -2.64 -0.66; C -0.68 -1.59 1.22; H -1.77 -1.68 1.21; H -0.24 -1.44 2.21; C -1.44 -0.33 -1.61; H -1.74 -1.38 -1.65; H -1.00 0.09 -2.51; C -1.97 0.52 -0.65; H -2.68 0.15 0.11; H -1.91 1.60 -0.77; C -0.52 2.72 3.57; H -1.49 2.32 3.90; H 0.12 2.91 4.45; H -0.72 3.67 3.05; C 0.10 1.75 2.59; O -0.62 1.43 1.60; C 1.42 1.29 2.84; H 1.91 1.66 3.74; C 2.17 0.44 2.02; C 3.60 0.11 2.42; H 4.28 0.48 1.64; H 3.72 -0.98 2.48; H 3.88 0.56 3.38; O 1.82 -0.13 0.93; C 1.85 2.14 -0.92; H 1.74 2.59 0.08; H 2.74 1.49 -0.91; H 2.02 2.95 -1.66; O 0.68 1.45 -1.31; H 0.80 -0.04 -1.33"}]}], "rates": {"°C": [100, 200, 300, 400], "log10_rate_constant_cm3_per_molecule_and_s": {"ωB97M-V": [-37.0, -32.3, -29.1, -26.9], "PW6B95-D3(BJ)": [-37.7, -32.9, -29.6, -27.3], "PBE0-D3(BJ)": [-36.8, -32.1, -29.0, -26.8], "r²SCAN-D4": [-31.8, -28.2, -25.8, -24.0], "range": [5.9, 4.7, 3.8, 3.3]}, "ωB97M-V_log10_chance_per_collision": [-27.6, -23.0, -19.9, -17.6], "ωB97M-V_limited_at_300_°C_by": "a saddle", "ωB97M-V_tunnelling_factor_at_the_highest_saddle": [2.7, 1.8, 1.5, 1.3]}, "doubts": ["A single product has to lose its energy in collisions, so at a reactor's low pressure the rate can be far lower, or the product may fall apart in another way."], "run_times": ["search over shapes, conformers and spins, with the learned potential OrbMol-v2, 2 runs (27 to 33 atoms): 146 to 437 s each on 16 vCPUs (AMD EPYC).", "ωB97X-D3(BJ) relaxations and vibrations, and single points in four functionals, in PySCF, 3 runs (27 to 33 atoms): 2,553 to 5,011 s each on 16 vCPUs (AMD EPYC, Intel Xeon).", "search over shapes, conformers and spins, with the learned potential OrbMol-v2 (6 atoms): 12 s on 4 vCPUs (AMD EPYC).", "ωB97X-D3(BJ) relaxations and vibrations, and single points in four functionals, in PySCF (6 atoms): 31 s on 4 vCPUs (AMD EPYC).", "search for a reaction's path, with the learned potential OrbMol-v2, 2 runs (33 atoms): 1,611 to 1,914 s each on 16 vCPUs (AMD EPYC).", "ωB97X-D3(BJ) saddle search and vibrations, and single points in four functionals, in PySCF (33 atoms): 4,725 s on 16 vCPUs (AMD EPYC)."]}